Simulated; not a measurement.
{"formula": "FrSrSb", "space_group": "P4/nmm", "property": "relaxed structure and formation energy", "method": {"name": "r²SCAN+rVV10", "program": "dft", "known_error": "On compounds with a large volume per atom in our tests, it missed measured formation enthalpies by 0.06 eV per atom and volumes by 1.7% on average."}, "notes": ["A learned potential took the relaxation's first steps, and DFT finished it. No distortion of lower symmetry was looked for, except any that an order of spins or orbitals brings, so the crystal may be unstable against one.", "The values with spin–orbit coupling rest on a further run, with no atom moved. All the others leave it out.", "The hull is built from a list of measured and predicted phases of these elements, in the same method. Most of those were relaxed by a learned potential and then loosely by DFT, which in a few left the potential's cell as it was.", "Our list of phases has no other structure of this formula, so none was compared.", "Nearly all the compounds of Fr from which the hull is built are copies of like elements' compounds, so a missing competing phase is likelier than usual.", "Francium has no stable isotope, so this crystal is radioactive.", "The gap in r²SCAN+rVV10 is typically 20 to 30% too narrow, by our tests."], "values": {"formation_energy_eV_per_atom": -0.973, "energy_above_hull_meV_per_atom": 0, "band_gap_eV": 1.46, "gap_is_direct": false, "least_direct_gap_eV": 1.54, "density_g_per_cm3": 4.99, "volume_Å3_per_atom": 47.99, "magnetic_order": "none", "formation_energy_with_spin_orbit_eV_per_atom": -0.978, "band_gap_with_spin_orbit_eV": 1.38, "least_direct_gap_with_spin_orbit_eV": 1.39, "dimensions_of_bonding": 3, "is_polar": false, "nearest_neighbours_Å": {"Sr–Sb": 3.32, "Fr–Sb": 3.89}, "neighbours": {"Fr": "5 Sb (1 at 3.89 and 4 at 4.32 Å), 4 Sr at 4.35 Å and 4 Fr at 4.64 Å [1 more Sb at 5.01 Å]", "Sr": "4 Sb at 3.32 Å, 4 Sr at 4.02 Å and 4 Fr at 4.35 Å", "Sb": "4 Sr at 3.32 Å and 5 Fr (1 at 3.89 and 4 at 4.32 Å) [1 more Fr at 5.01 Å]"}, "lowest_mixture_of_other_formulas": [{"formula": "Sr3Sb2", "space_group": "Pnma", "share_of_atoms": 0.556, "formation_energy_eV_per_atom": -1.257, "structure_is_by_analogy": true}, {"formula": "Fr3Sb", "space_group": "Fm-3m", "share_of_atoms": 0.444, "formation_energy_eV_per_atom": -0.488, "structure_is_by_analogy": true}], "energy_above_that_mixture_meV_per_atom": -58}, "structure": {"origin_choice": 2, "cell": {"a": 5.688, "c": 8.901}, "sites": [["Fr", "2c", 0.25, 0.25, 0.3705], ["Sr", "2a", 0.75, 0.25, 0], ["Sb", "2c", 0.25, 0.25, 0.8077]], "relaxed_in": "r²SCAN+rVV10", "before_relaxation": {"source": "a guess, made by putting other elements into another crystal's structure, with its cell estimated from like compounds, by learned potentials and a fit to DFT's volumes", "space_group": "P4/nmm", "origin_choice": 2, "cell": {"a": 5.78, "c": 8.995}, "sites": [["Fr", "2c", 0.25, 0.25, 0.3665], ["Sr", "2a", 0.75, 0.25, 0], ["Sb", "2c", 0.25, 0.25, 0.8063]]}}, "notes_on_the_results": {"notes": ["The formation energy is relative to bcc Fr (a calculated form, as the solid has never been made), fcc Sr (ferromagnetic in r²SCAN+rVV10, unlike the real metal; the moments lower that metal by about 8 meV per Sr atom) and rhombohedral Sb.", "The relaxed crystal is itself among the listed phases, one built by analogy with a form of CsSrSb.", "No moments survive from a start with parallel spins.", "The band gap is indirect, from M to Γ. The least direct gap lies at Γ."]}, "run_times": {"relaxation_and_ground_state": ["The learned potential PET-MAD, first guess at the structure, which DFT may not use (6 atoms): 13 s on 4 vCPUs (Intel Xeon).", "r²SCAN+rVV10 single point, 2 runs (6 atoms, 36 k-points): 22 s and 58 s (spin-polarised) on 4 vCPUs (Intel Xeon).", "r²SCAN+rVV10 relaxation (6 atoms, 36 k-points, 7 steps): 1.8 min on 4 vCPUs (Intel Xeon).", "r²SCAN+rVV10 relaxation (6 atoms, 150 k-points, 2 steps): 10 s on 16 vCPUs (AMD EPYC).", "r²SCAN+rVV10 single point with band energies, 2 runs (6 atoms, 36 k-points): 23 s (bands at 6 k-points) and 36 s (bands at 44 k-points) on 4 vCPUs (Intel Xeon).", "r²SCAN+rVV10+SOC single point with band energies (6 atoms, 36 k-points, bands at 9 k-points): 19 s on 16 vCPUs (AMD EPYC).", "Together these used 25 vCPU-minutes."]}}